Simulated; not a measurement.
{"title": "Diffusion of V through Ta₅N₆, as an interstitial", "series": ["Guests in Ta₅N₆, between the sites", "V in conducting nitrides, between the sites"], "method": "Plane-wave PAW DFT in our DFT code, in a neutral periodic cell of the ideal crystal, of fixed size, at 0 K, with no zero-point energy or spin–orbit coupling. The learned potentials PET-MAD-S 1.6 and PET-OMat-S 1.0 proposed starting structures, and give none of the values. r²SCAN relaxed them with quicker settings: a 2×2×1 k-mesh, a smearing of 0.2 eV, coarser grids, larger cores for a host's late metals, and plane waves that fade out around 390 eV. r²SCAN's energies are single points at those structures, on a 7×7×3 mesh (interpolated from a coarser one) with that cutoff at 510 eV and a search for lower electronic and magnetic states, and are extrapolated from a smearing of 0.1 eV to none. PBEsol, RPBE and optB86b-vdW gave single points on the coarse mesh, with spin only where r²SCAN has moments and with those structures stretched to each one's own lattice, and take r²SCAN's correction for the mesh. Tantalum has 13 valence electrons.", "search": "As the barrier was high, each potential led a search of its own. In the one that is kept, the potential found 18 forms and tried 92 paths between them. Over both, r²SCAN made 40 relaxations, screened the saddles that could matter by single points, and made 18 climbing-image elastic bands, from bent starts. No saddle's vibrations were calculated. The search lets the guest push out a host atom that stays near, but adds no other defect to the ideal crystal. This is diffusion through the perfect lattice, while in a real film grain boundaries are often much faster.", "definitions": "The migration barrier is the highest saddle of the lowest path found on which the guest can travel without end, over the defect's lowest form. The highest saddle over the guest's own element is the solution energy plus the barrier. The guest comes from body-centred cubic V. A relaxation volume is by how much the defect would swell the crystal at a fixed shape (which the bulk modulus also assumes), and directions are on the conventional cell's three axes.", "known_errors": "Interstitials' barriers in compounds haven't been checked against measurements. In tests, a final mesh 1.6 times as dense moved 9 barriers by 0.01 eV on average (0.4% of their size, and 0.03 eV at most), and 21 vacancies' formation energies by 0.03 eV on average (1.4% of their size, and 0.13 eV at most). Cells of twice the size moved 14 barriers by 0.09 eV on average (3.0% of their size, and 0.39 eV at most), and 12 vacancies' formation energies by 0.07 eV on average (2.3% of their size, and 0.29 eV at most). VASP in our DFT code's place moved 7 barriers by 0.01 eV on average (0.3% of their size, and 0.02 eV at most), and 4 vacancies' formation energies by 0.01 eV on average (0.3% of their size, and 0.02 eV at most). The search can miss a lower path or form. Of 53 routes that a test searched again, twice as hard and with other potentials, 4 ended with a saddle or a resting form over 0.1 eV lower, and 2 with one that much higher, by up to 23% of the barrier. ", "host": {"name": "Ta₅N₆", "structure": "Nb₅N₆ type, with ordered metal vacancies", "space_group": "P6_3/mcm (193)", "r²SCAN lattice constants, Å": [5.186, 5.186, 10.42], "r²SCAN bulk modulus, GPa": 306, "supercell": "176 sites, at least 10.37 Å from their images", "formation energy, eV per atom": {"r²SCAN": -1.3, "PBEsol": -1.31, "RPBE": -0.93, "optB86b-vdW": -1.3}, "r²SCAN mean Bader charges, e": {"Ta": 2.05, "N": -1.71}}, "values": {"migration barrier, eV": {"r²SCAN": 3.96, "PBEsol": 4.08, "RPBE": 3.54, "optB86b-vdW": 3.89}, "solution energy, eV": {"r²SCAN": 0.66, "PBEsol": 0.99, "RPBE": 1.37, "optB86b-vdW": 0.95}, "highest saddle over the guest's own element, eV": {"r²SCAN": 4.62, "PBEsol": 5.07, "RPBE": 4.9, "optB86b-vdW": 4.84}, "directions": "That barrier is for travel within the (0 0 1) plane or any equivalent.", "migration barrier in all three dimensions (an upper bound), eV": {"r²SCAN": 7.09, "PBEsol": 6.63, "RPBE": 6.22, "optB86b-vdW": 6.52}, "agreement": "r²SCAN, PBEsol, RPBE and optB86b-vdW put the migration barrier from 3.54 to 4.08 eV, a spread of 14% of r²SCAN's value."}, "rates": {"about": "Each is log₁₀ of a rate in s⁻¹, as ν exp(−E/kT) with that functional's energy. ν is 5.5 THz, the frequency in a sine-shaped well of the limiting hop's r²SCAN height, length and mass. That leaves out the entropy and the number of equivalent hops, which can add two or more decades, and an error of 0.1 eV is 0.75 decades at 400 °C.", "one interstitial's passages over the highest saddle": {"100 °C": {"r²SCAN": -40.8, "PBEsol": -42.4, "RPBE": -35.0, "optB86b-vdW": -39.8}, "400 °C": {"r²SCAN": -16.9, "PBEsol": -17.8, "RPBE": -13.7, "optB86b-vdW": -16.4}, "800 °C": {"r²SCAN": -5.9, "PBEsol": -6.4, "RPBE": -3.9, "optB86b-vdW": -5.5}}}, "the lowest form, in r²SCAN": {"form": "The guest lies off the sites, 2.18 Å from the nearest.", "guest's nearest atoms' distances, Å": {"N": [2.15, 2.15, 2.16, 2.16, 2.16, 2.16]}, "guest's Bader charge, e": 1.46, "guest's Bader volume, Å³": 8.5, "guest's moment, μB": 2.04, "relaxation volume, Å³": 4.9, "atoms around the guest (x y z from it, Å)": "N 0.87 1.51 -1.26; N -0.87 -1.51 1.26; N 1.75 0.00 1.26; N -0.87 1.52 1.26; N 0.87 -1.52 -1.26; N -1.75 0.00 -1.26; Ta 2.66 1.53 0.00; Ta 0.00 3.07 0.00; Ta -2.66 -1.53 0.00; Ta 0.00 -3.07 0.00; Ta 0.85 -1.45 2.65; Ta 1.68 -0.02 -2.65; Ta -0.85 1.45 -2.65; Ta -1.68 0.01 2.65; Ta 2.73 -1.58 0.00; Ta -2.73 1.58 0.00; Ta 0.85 1.48 2.65; Ta -0.85 -1.48 -2.65"}, "the highest saddle, in r²SCAN": {"on a hop in which": "the guest moves 2.96 Å", "guest's nearest atoms' distances, Å": {"N": [1.86, 1.92, 2.25, 2.25]}, "guest's Bader charge, e": 1.41, "guest's Bader volume, Å³": 9.7, "guest's moment, μB": 1.77, "relaxation volume, Å³": 12.0, "atoms around the guest (x y z from it, Å)": "N -0.40 -0.68 -1.69; N 0.65 1.14 1.40; N 0.56 -1.88 1.10; N -1.92 -0.45 1.09; Ta -1.27 -2.19 -0.20; Ta -0.27 -0.45 2.59; Ta 1.37 2.37 -0.11; N 2.25 0.90 -1.38; N -0.35 2.41 -1.37; Ta 0.53 0.93 -2.79; N 2.22 -2.08 -1.51; N -2.92 0.89 -1.51; N 3.19 -0.42 1.24; N -1.97 2.56 1.24"}, "path": {"about": "Energies here are r²SCAN's with the quicker settings, over form A, which is the lowest with the final ones. These hops can be repeated without end in this periodic cell, if perhaps not in an endless crystal, and each round advances the guest by 2.59 Å along [0 1 0] on average.", "forms": {"A": {"energy, eV": 0.0, "form": "The guest lies off the sites, 2.18 Å from the nearest."}, "B": {"energy, eV": 0.3, "form": "The guest is on a site of Ta, 0.06 Å from its centre. An atom of Ta (3.2 Å from the guest) lies off the sites, 2.15 Å from an atom of N."}, "C": {"energy, eV": 0.94, "form": "The guest lies off the sites, 2.12 Å from the nearest. Empty or shared site: Ta (2.9 Å from the guest). An atom of Ta (5.0 Å from the guest) lies off the sites, 2.09 Å from an atom of N."}, "D": {"energy, eV": 1.62, "form": "The guest lies off the sites, 2.14 Å from the nearest. Empty or shared sites: Ta (2.9 Å from the guest), Ta (5.9 Å from the guest). An atom of Ta (4.9 Å from the guest) lies off the sites, 1.98 Å from an atom of N. An atom of Ta (5.0 Å from the guest) lies off the sites, 1.94 Å from an atom of N."}, "E": {"energy, eV": 1.31, "form": "The guest is on a site of Ta, 0.02 Å from its centre. Empty or shared site: Ta (3.0 Å from the guest). An atom of Ta (2.9 Å from the guest) lies off the sites, 2.05 Å from an atom of N. An atom of Ta (2.9 Å from the guest) lies off the sites, 2.05 Å from an atom of N."}}, "hops": [{"from": "B", "to": "C", "in which": "the guest moves 2.91 Å", "top, eV": 3.25}, {"from": "C", "to": "D", "in which": "an atom of Ta moves 2.64 Å", "top, eV": 3.59}, {"from": "D", "to": "E", "in which": "the guest moves 2.96 Å", "top, eV": 4.0}, {"from": "E", "to": "E", "in which": "the guest moves 2.96 Å", "top, eV": 4.12}, {"from": "E", "to": "D", "in which": "the guest moves 2.96 Å", "top, eV": 4.0}, {"from": "D", "to": "C", "in which": "an atom of Ta moves 2.64 Å", "top, eV": 3.59}, {"from": "C", "to": "B", "in which": "the guest moves 2.91 Å", "top, eV": 3.25}]}, "notes_on_the_results": {"doubts": ["In r²SCAN this ideal crystal would gain by forming vacancies at any chemical potentials, so a real one probably differs from it, and nothing is given for an equilibrium."]}, "run_times": ["r²SCAN relaxation of the perfect supercell, in our DFT code (176 atoms): 78 s on 16 vCPUs (AMD EPYC).", "r²SCAN single points at the full cutoff, on the fine mesh with a search for lower electronic states, and on the coarse mesh, in our DFT code (176 atoms): 936 s on 32 vCPUs (Intel Xeon).", "single points in PBEsol, RPBE, optB86b-vdW, in our DFT code (176 atoms): 136 s on 8 vCPUs (AMD EPYC).", "relaxations of a reference crystal or molecule in each functional, in our DFT code, 8 runs (1 to 22 atoms): 5 to 45 s each on 8 vCPUs (AMD EPYC).", "a search for forms and paths with the learned potential PET-MAD-S 1.6, which only proposes structures (177 atoms): 4,317 s on 8 vCPUs (Intel Xeon).", "a stretch of the search for the lowest path, which is many r²SCAN relaxations and elastic bands, in our DFT code, 2 runs (177 atoms): 695 to 893 s each on one H100.", "a search for forms and paths with the learned potential PET-OMat-S 1.0, which only proposes structures (177 atoms): 3,167 s on 8 vCPUs (AMD EPYC).", "r²SCAN single points at the full cutoff, on the fine mesh with a search for lower electronic states, and on the coarse mesh, in our DFT code, 4 runs (177 atoms): 35 to 68 s each on one H100.", "single points in PBEsol, RPBE, optB86b-vdW, in our DFT code (177 atoms): 99 s on one H100."]}